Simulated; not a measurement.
{"material": "C2/c Cu₆Sn₅(100) on Fm-3m NaBr(110)", "family": "metals on semiconductors and insulators", "design": {"substrate": "NaBr", "film": "Cu6Sn5", "fit": 1}, "method": "One abrupt interface between two stoichiometric slabs in vacuum, at 0 K, with the film strained to the substrate. Indices are on the axes of each space group's standard setting. Each crystal was relaxed beforehand in r²SCAN+rVV10 in VASP. The learned potential PET-MAD ranked its faces and endings, and with D3 chose the arrangement, and but for magnetic metals and some other magnets set the film's thinning and inner displacements and each slab's far face, which DFT holds as they are. r²SCAN+rVV10 in our DFT code (PAW, 480 eV, dipole correction) relaxed up to 6 Å on each side of the interface, and the same atoms of each slab alone, for up to three pairs of endings. The values are those of the pair with the highest work of separation less the cost of its two cuts, which is the potential's less what the bare slabs gain in DFT. Band edges are those of the unstrained bulk crystals in HSE06, plus any spin–orbit shift from r²SCAN in VASP, lined up by the atoms' potentials in each slab's middle, and followed to the interface along any field there.", "check_against_measurements": {"summary": "The barriers were compared with published measurements on 249 pairs, whatever face was measured and with a pair's two barriers related by its measured gap, and were 0.45 eV off for electrons and 0.53 for holes (root mean square), with the largest misses on wide gaps. Their differences between two substrates under one metal beat predicting none, though for electrons only narrowly without the gaps of over 5 eV, but those between two metals on one substrate didn't: they were 0.44 eV off against 0.38, though 70% of those measured at 0.2 eV or more had the right sign. The works were compared with those of 62 pairs, mostly from liquid drops on ceramics or glass and then raised by 28% (the median by which the solid metals' calculated surface energies exceed their liquids' measured surface tensions), and were 0.76 J/m² too high on average, most of all on nitrides, SiC and diamond, and their differences were worse than predicting none (1.04 against 0.54 J/m²). The dipole is unchecked. Where two metals' barriers were calculated to differ by 0.65 eV or more, the measured difference was typically a third of that, so a ranking of metals is the calculation's, and may not hold in real contacts. The 25 electron barriers that were calculated at 0.6 eV or less, with 1.5 eV or more for holes, were 0.5 eV too low on average. About a fifth of the library was added after this comparison: most of its magnets, ordered alloys and semimetals, every crystal of over 24 atoms, and those with Pr, Nd or a noble gas. Eleven electron barriers with those metals, seven of them Cr's, were then 0.77 eV off, or 0.43 without Cr on BN, which was 2.2 eV too low. Three more were stopped unfinished.", "properties": {"electron barrier": {"bar": "missed, with an error in a change of substrate of 0.63 eV, against a bar of 0.40 and 1.31 for predicting no change", "least_change_taken_as_resolved": "0.65 eV"}, "hole barrier": {"bar": "missed, with an error in a change of substrate of 0.80 eV, against a bar of 0.40 and 1.71 for predicting no change", "least_change_taken_as_resolved": "0.8 eV"}}, "failed": {"a barrier's change between two metals on one substrate": "an error of 0.44 eV, against a bar of 0.40 and 0.38 for predicting no change", "work of separation": "an error in a change of 1.04 J/m², against a bar of 0.45 and 0.54 for predicting no change"}}, "known_limit": "Against measurements of liquid metals on crystals with a gap, this method's works of separation did worse than predicting no change. They are those of ideal, clean faces, and can be many times the measured ones, above all on diamond, SiC and nitrides. Our DFT code often warns that a k-mesh, which is shifted off Γ, lacks the crystal's symmetry. For 107 bulk crystals with that warning, the HSE06 gaps were within 0.1 eV of VASP's. Its effect on the slabs is untested.", "warnings": ["Nothing tests how far the two crystals would react in time, or whether this interface could be grown. Other faces, endings or oxygen contents can give very different values."], "substrate": {"formula": "NaBr", "space_group": "Fm-3m", "lattice_lengths_A": [5.89, 5.89, 5.89], "face": "(110)", "cells_in_the_ending": 1, "outer_planes_before_relaxing": "NaBr, NaBr at 2.1 Å", "on_the_relaxed_bare_face": "each element's outermost atom lies at a depth of 0.0 Å for Br and 0.2 Å for Na", "hse06_gap_eV": 5.34, "r2scan_rvv10_gap_without_spin_orbit_coupling_eV": 5.01, "spin_orbit_coupling_included": true, "bare_ionisation_energy_eV": 6.95, "bare_electron_affinity_eV": 1.61}, "film": {"formula": "Cu6Sn5", "space_group": "C2/c", "lattice_lengths_A": [10.944, 7.237, 9.824], "face": "(100)", "cells_in_the_ending": 1, "outer_planes_before_relaxing": "Cu₂Sn₂, Cu₂Sn₂ at 1.1 Å, Cu₂Sn₂ at 2.2 Å", "on_the_relaxed_bare_face": "each element's outermost atom lies at a depth of 0.0 Å for Sn and 0.1 Å for Cu", "note": "The lattice lengths are the unstrained crystal's, and the bare levels the strained film's.", "bare_work_function_eV": 4.55}, "fit": "1 cell of Cu₆Sn₅(100) on 3 of NaBr(110), with [010] along [1-1-2], in 73.6 Å² and 120 atoms; the film is strained by +3.9% and −0.3% in the plane and −1.3% along its normal", "values": {"electron_barrier_eV": 1.94, "hole_barrier_eV": 3.39, "work_of_separation_J_per_m2": 0.44, "shortest_distance_across_A": 2.54, "interface_dipole_eV": 0.99}, "standard_errors": {"work_of_separation_J_per_m2": 0.02, "electron_barrier_eV": 0.01, "hole_barrier_eV": 0.01, "interface_dipole_eV": 0.02, "shortest_distance_across_A": 0.03}, "definitions": {"electron_barrier_eV": "The substrate's conduction edge less the Fermi level.", "hole_barrier_eV": "The Fermi level less the substrate's valence edge.", "work_of_separation_J_per_m2": "The energy to part the interface into two relaxed slabs, with the film still strained.", "shortest_distance_across_A": "The shortest distance between an atom of the substrate and one of the film.", "interface_dipole_eV": "How far joining raises the film's levels against the substrate's, from where a common vacuum level puts them.", "standard_errors": "Rough allowances for tied endings, a field in a slab, charge in r²SCAN's bands or a semimetal's gap on the k-mesh. They aren't statistical, and leave out the method's own error."}, "search": ["the learned potential PET-MAD, with D3's dispersion, relaxed 30 placings of 3 pairs of endings, and has a work of separation of 0.56 J/m² for this one", "NaBr ends, before relaxing and in one cell of its face, in NaBr, NaBr at 2.1 Å", "Cu₆Sn₅ ends, before relaxing and in one cell of its face, in Cu₂Sn₂, Cu₂Sn₂ at 1.1 Å, Cu₂Sn₂ at 2.2 Å"], "other_endings": ["in the same DFT with Cu₆Sn₅ ending in Cu₂Sn₂, Cu₂Sn₂ at 1.2 Å, Cu₄Sn₂ at 2.3 Å, which ranks 0.05 J/m² behind: electron barrier 1.96 eV, hole barrier 3.37 eV, dipole +1.04 eV and work of separation 0.39 J/m², with a bare work function of 4.62 eV for Cu₆Sn₅ and Cu–Br nearest across (its joined cell's furthest atom, of Sn, moved 0.71 Å)", "in the same DFT with Cu₆Sn₅ ending in Cu₂Sn₂, Cu₄Sn₂ at 1.2 Å, Cu₂Sn₂ at 2.3 Å, which ranks 0.07 J/m² behind: electron barrier 1.97 eV, hole barrier 3.37 eV, dipole +0.96 eV and work of separation 0.38 J/m², with a bare work function of 4.54 eV for Cu₆Sn₅ and Cu–Br nearest across (its joined cell's furthest atom, of Na, moved 0.33 Å)", "another pair of endings ties with the first, in this ranking or in the potential's alone, so its values could have come first"], "bonding": "shortest distance across 2.54 Å (Cu–Br, the film's atom first); contacts within 1.17 times their covalent radii and 0.7 Å of both atoms' shortest: Cu–Br 2.7 per nm² at 2.54–2.60 Å, Cu–Na 4.1 per nm² at 2.92–3.29 Å, Sn–Na 4.1 per nm² at 3.22–3.57 Å", "structure": {"cell_A": [[4.165, 5.89, 0.0], [-8.33, 5.89, 0.0], [0.0, 0.0, 48.0]], "symbols": "Na Br Na Br Na Br Na Br Na Br Na Br Na Br Na Br Na Br Na Br Na Br Na Br Na Br Na Br Na Br Na Br Na Br Na Br Na Br Na Br Na Br Na Br Na Br Na Br Na Br Na Br Na Br Sn Sn Cu Cu Cu Cu Cu Cu Sn Sn Cu Cu Sn Sn Cu Cu Sn Sn Sn Sn Cu Cu Sn Sn Cu Cu Cu Cu Cu Cu Sn Sn Cu Cu Sn Sn Cu Cu Sn Sn Sn Sn Cu Cu Sn Sn Cu Cu Cu Cu Cu Cu Sn Sn Cu Cu Sn Sn Cu Cu Sn Sn Sn Sn Cu Cu", "substrate_atoms": 54, "positions_from_the_learned_potential_A": [[-4.17, 5.89, 7.28], [-4.16, 8.83, 7.06], [-2.07, 8.84, 9.09], [-2.08, 5.89, 9.22], [-4.17, 5.89, 11.3], [-4.16, 8.83, 11.25], [-2.08, 8.84, 13.35], [-2.08, 5.89, 13.35], [-4.16, 5.89, 15.44], [-4.16, 8.84, 15.44], [-2.08, 8.84, 17.52], [-2.08, 5.89, 17.52], [-4.19, 5.9, 19.53], [-4.19, 8.84, 19.64], [-2.05, 8.84, 21.6], [-2.1, 5.87, 21.57], [-4.21, 5.71, 23.47], [-4.03, 8.6, 23.76], [4.16, 5.89, 7.28], [0.01, 2.94, 7.06], [-6.24, 8.84, 9.09], [-6.25, 5.89, 9.22], [4.16, 5.89, 11.3], [0.0, 2.94, 11.25], [2.08, 2.95, 13.35], [-6.25, 5.89, 13.35], [0.0, 0.0, 15.44], [-0.0, 2.95, 15.44], [2.08, 2.95, 17.52], [-6.25, 5.89, 17.52], [-0.02, 0.02, 19.55], [0.01, 2.96, 19.67], [2.09, 2.98, 21.72], [-6.37, 5.92, 21.72], [0.07, 0.21, 23.93], [0.04, 3.17, 23.91], [-0.0, 5.89, 7.28], [-4.16, 2.94, 7.06], [-2.07, 2.95, 9.09], [2.08, 5.89, 9.22], [-0.0, 5.89, 11.3], [0.0, 8.83, 11.25], [-2.08, 2.95, 13.35], [2.08, 5.89, 13.35], [-0.0, 5.89, 15.44], [-4.16, 2.95, 15.44], [-2.08, 2.95, 17.52], [2.08, 5.89, 17.52], [0.02, 5.89, 19.54], [-4.15, 2.94, 19.6], [-2.09, 2.96, 21.73], [2.18, 5.91, 21.81], [-0.08, 6.08, 23.53], [-0.09, 8.84, 23.68], [-5.84, 7.69, 40.94], [-0.56, 6.33, 40.94], [0.79, 4.07, 40.58], [-3.26, 7.17, 40.59], [-2.93, 2.16, 39.68], [-6.87, 5.42, 39.68], [-1.3, 8.53, 39.67], [0.16, 1.77, 39.66], [-4.11, 4.83, 39.85], [2.71, 5.64, 39.85], [-2.11, 6.36, 38.6], [1.94, 3.24, 38.6], [-3.77, 8.97, 38.75], [-1.08, 3.94, 38.75], [-1.55, 1.42, 37.69], [-5.71, 4.36, 37.7], [-0.11, 7.78, 37.41], [-7.06, 6.78, 37.41], [1.59, 5.01, 36.73], [-3.89, 6.1, 36.73], [-1.09, 5.46, 36.48], [-5.21, 8.47, 36.48], [-3.08, 9.92, 35.56], [-1.75, 2.98, 35.56], [-0.57, 0.52, 35.52], [-4.53, 3.74, 35.52], [0.07, 4.69, 34.43], [-4.1, 7.64, 34.43], [-2.7, 5.2, 34.43], [2.83, 4.19, 34.43], [-1.2, 7.33, 34.43], [1.33, 2.06, 34.43], [-3.46, 2.98, 33.34], [-7.83, 5.65, 33.34], [-5.12, 5.36, 33.3], [1.88, 6.41, 33.3], [1.22, 3.86, 32.36], [-2.92, 6.83, 32.36], [-1.45, 4.41, 32.15], [-4.35, 9.17, 32.15], [0.2, 1.54, 31.37], [-1.08, 8.57, 31.37], [-2.48, 2.1, 31.15], [-6.66, 5.01, 31.16], [-4.43, 6.44, 30.19], [1.03, 5.42, 30.2], [-6.15, 8.85, 30.21], [-1.75, 6.22, 30.21], [-1.38, 1.25, 29.09], [-5.54, 4.2, 29.05], [0.11, 7.67, 29.11], [-6.84, 6.59, 29.13], [-2.57, 3.94, 29.06], [-4.22, 10.37, 29.16], [-0.64, 5.46, 28.08], [-5.03, 8.05, 28.1], [-2.26, 7.8, 27.87], [0.47, 2.89, 28.01], [-0.16, 0.38, 27.12], [-4.25, 3.47, 27.05], [1.32, 7.0, 26.73], [-5.87, 5.7, 26.73], [-5.4, 9.94, 26.3], [-2.4, 5.2, 26.1], [0.32, 4.57, 26.01], [-4.01, 7.43, 25.96]], "relaxed_positions_A": [[-4.17, 5.89, 7.28], [-4.16, 8.83, 7.06], [-2.07, 8.84, 9.09], [-2.08, 5.89, 9.22], [-4.17, 5.89, 11.3], [-4.16, 8.83, 11.25], [-2.08, 8.84, 13.35], [-2.08, 5.89, 13.35], [-4.16, 5.89, 15.44], [-4.16, 8.84, 15.44], [-2.08, 8.84, 17.52], [-2.08, 5.89, 17.52], [-4.2, 5.89, 19.56], [-4.19, 8.84, 19.61], [-2.04, 8.82, 21.58], [-2.09, 5.86, 21.54], [-4.21, 5.72, 23.48], [-3.97, 8.6, 23.7], [4.16, 5.89, 7.28], [0.01, 2.94, 7.06], [-6.24, 8.84, 9.09], [-6.25, 5.89, 9.22], [4.16, 5.89, 11.3], [0.0, 2.94, 11.25], [2.08, 2.95, 13.35], [-6.25, 5.89, 13.35], [0.0, 0.0, 15.44], [0.0, 2.95, 15.44], [2.08, 2.95, 17.52], [-6.25, 5.89, 17.52], [-0.02, 0.01, 19.59], [0.02, 2.95, 19.64], [2.1, 2.97, 21.78], [-6.34, 5.91, 21.68], [0.1, 0.14, 23.93], [0.04, 3.11, 23.91], [-0.0, 5.89, 7.28], [-4.16, 2.94, 7.06], [-2.07, 2.95, 9.09], [2.08, 5.89, 9.22], [-0.0, 5.89, 11.3], [0.0, 8.83, 11.25], [-2.08, 2.95, 13.35], [2.08, 5.89, 13.35], [0.0, 5.89, 15.44], [-4.16, 2.95, 15.44], [-2.08, 2.95, 17.52], [2.08, 5.89, 17.52], [0.05, 5.89, 19.59], [-4.14, 2.94, 19.56], [-2.06, 2.95, 21.75], [2.17, 5.9, 21.79], [-0.1, 6.06, 23.56], [-0.07, 8.84, 23.61], [-5.86, 7.7, 40.96], [-0.58, 6.33, 40.97], [0.78, 4.08, 40.61], [-3.28, 7.17, 40.62], [-2.95, 2.17, 39.71], [-6.89, 5.43, 39.71], [-1.32, 8.53, 39.69], [0.15, 1.77, 39.69], [-4.12, 4.83, 39.87], [2.7, 5.65, 39.88], [-2.13, 6.37, 38.62], [1.92, 3.25, 38.62], [-3.78, 8.97, 38.78], [-1.09, 3.95, 38.77], [-1.56, 1.42, 37.72], [-5.73, 4.37, 37.72], [-0.13, 7.78, 37.43], [-7.08, 6.79, 37.43], [1.58, 5.01, 36.76], [-3.9, 6.1, 36.76], [-1.1, 5.46, 36.51], [-5.22, 8.48, 36.51], [-3.09, 9.92, 35.58], [-1.77, 2.98, 35.58], [-0.59, 0.53, 35.54], [-4.55, 3.74, 35.54], [0.05, 4.7, 34.45], [-4.11, 7.64, 34.45], [-2.72, 5.2, 34.45], [2.82, 4.2, 34.45], [-1.22, 7.33, 34.45], [1.31, 2.07, 34.45], [-3.48, 2.98, 33.37], [-7.84, 5.65, 33.37], [-5.14, 5.37, 33.33], [1.87, 6.42, 33.32], [1.21, 3.86, 32.39], [-2.94, 6.84, 32.38], [-1.47, 4.42, 32.17], [-4.36, 9.17, 32.17], [0.18, 1.55, 31.39], [-1.09, 8.57, 31.39], [-2.49, 2.11, 31.18], [-6.68, 5.01, 31.18], [-4.44, 6.45, 30.24], [1.02, 5.43, 30.26], [-6.18, 8.85, 30.24], [-1.77, 6.24, 30.24], [-1.41, 1.27, 29.12], [-5.57, 4.23, 29.08], [0.09, 7.65, 29.14], [-6.82, 6.59, 29.16], [-2.56, 3.92, 29.15], [-4.27, 10.4, 29.22], [-0.66, 5.43, 28.14], [-5.0, 8.07, 28.17], [-2.27, 7.78, 27.91], [0.48, 2.9, 28.04], [-0.16, 0.39, 27.2], [-4.26, 3.46, 27.15], [1.32, 6.95, 26.74], [-5.83, 5.72, 26.74], [-5.43, 9.94, 26.3], [-2.44, 5.2, 26.12], [0.27, 4.57, 26.04], [-4.04, 7.49, 25.98]], "largest_force_eV_per_A": 0.023}, "run_times": ["structure search with the learned potential PET-MAD and D3 (120 atoms): 253 s on 16 vCPUs (AMD EPYC).", "r²SCAN+rVV10 potentials and edges of a bulk crystal in our DFT code (2 atoms): 4 s on 16 vCPUs (AMD EPYC).", "HSE06 band edges of a bulk crystal in our DFT code (2 atoms): 5 s on 16 vCPUs (AMD EPYC).", "r²SCAN+rVV10 relaxation of a slab in our DFT code, 7 runs (54 to 120 atoms): 15 to 396 s each on 16 vCPUs (AMD EPYC, Intel Xeon).", "r²SCAN+rVV10 single point of a slab in our DFT code, 3 runs (120 atoms): 168 to 289 s each on 60 vCPUs (AMD EPYC, Intel Xeon).", "r²SCAN+rVV10 single point of a slab in our DFT code, 4 runs (54 to 66 atoms): 44 to 267 s each on 16 vCPUs (AMD EPYC, Intel Xeon)."]}